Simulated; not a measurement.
{"reaction": "NbCp(CO)3 + N2O → NbOCp(CO)3 + N2", "what": "Oxidation in the gas: N2O gives its O to the metal.", "abbreviations": {"Cp": "cyclopentadienyl, C5H5"}, "about": "One reaction of two uncharged molecules in the gas. The first is a precursor for atomic layer or chemical vapour deposition, a fragment of one or the product of its earlier exchanges, and the other a co-reactant, etchant, by-product or radical that it may meet. Such reactions run where doses overlap, and are only analogues of those on a surface. The reaction was listed by rule, so the same pair may react faster in another way, and its molecules may never have been made. Each is taken as a monomer, though some, such as BH3 and many of Al's, dimerise. Formulas show which atoms are joined, and no multiple bonds.", "method": {"program": "PySCF 2.15.1, in Gaussian basis sets with density fitting. Elements beyond Kr have scalar-relativistic core potentials, and lighter ones no relativity.", "search": "The learned potential OrbMol-v2 searched each molecule's shapes, conformers and spins. It sought the path from random guesses with the bonds half made, and by drawing the free molecules together, and followed each saddle down on both sides. Isomers of one complex are taken to interconvert freely.", "structures": "The lowest few forms of each molecule and the lowest path's saddles were relaxed in ωB97X-D3(BJ), in def2-TZVP with def2-SVP on C and H. So were that path's intermediates, and the reactants' complex and the deepest one where the potential binds them by over 34 kJ/mol, in one whole spin. That functional also gave the harmonic vibrations (by finite differences), the dipoles, the Mayer bond orders and the Hirshfeld charges, whose free atoms are spherical, spin-restricted Hartree–Fock ones.", "energies": "Single points on those structures in def2-TZVPD, with no counterpoise correction. ωB97M-V is the main method, and each molecule has the spin that is lowest in it. Open shells are unrestricted, and so is a singlet saddle, pair's complex or molecule with a partly filled d shell, where ωB97X-D3(BJ) finds that lower. Those states were tested for stability only in that functional, from which the others start. The d⁰ molecules of Cr, Ru and Os were tested too, unless a doubt says otherwise, but are taken as open shells only where all four functionals prefer that by 8 kJ/mol or more, since exact exchange favours it. Other singlet molecules are restricted and untested. r²SCAN has no exact exchange, and usually puts barriers too low. Spin–orbit coupling is left out, but for the levels of free O, OH and halogen atoms, which are from separate first-order PBE0 runs in our DFT code.", "thermal_terms": "Ideal gases at 1 bar, of rigid rotors with unscaled harmonic vibrations, each in one conformer. The entropy of modes under about 100 cm⁻¹ is damped by Grimme's formula. All the methods share these terms.", "rates": "Transition-state theory from the free reactants over each saddle, with Eckart's tunnelling. That is in series with their meeting, as hard spheres 5 Å across, and with the products' parting, by detailed balance with such a meeting (or for a single product, with its falling apart at kT/h). They're forward rates, in the limit of high pressure, with any complex in a steady state. An error of 10 kJ/mol changes one eightfold at 300 °C. The shared entropies' error can be tenfold too, and isn't in the spread."}, "known_errors": ["Against measurements on small molecules, ωB97M-V missed three of our five marks. Its reaction enthalpies are off by 7 kJ/mol on average (8%) in 27 cases with no transition metal, which passed, and by 20 (24%) in 14 with one, which missed. Its 16 rates of abstraction are off threefold on average, which passed. Its 12 other rates are off twentyfold, and their changes between like cases by 106%, which missed. The worst are its only two of transition metals: Ti(NMe2)4 with NH3 is ten million times too slow, for no known reason, and Fe(CO)4 with H2, which changes spin, 20,000 times too fast. Its 20 activation energies are off by 7 kJ/mol (42%), which missed. In that order CCSD(T), which lacks that Ti case, is off by 6%, 16%, elevenfold, eightfold and 21%. Four more cases have no calculated rate. Nearly all the rates are of silanes and germanes, and none is of Mo, W, Ru, Rh or Ir, nor of an exchange between centres, a silylation, an addition to an oxo or a transfer of O.", "In 47 random cases with a rate, most of them small, a separate search from other random starts gave one over ten times higher in 1 (2%), by 300,000 times, and over ten times lower in 2.", "DFT refines only the potential's lowest saddle for a stage, unless that fails. "], "molecules": {"NbCp(CO)3": {"spin": "singlet", "other_spins_over_it_kJ_mol": {"triplet": {"ωB97M-V": 7.8, "PW6B95-D3(BJ)": 19.2, "PBE0-D3(BJ)": 12.1, "r²SCAN-D4": 11.9}}, "charges_e": ["Nb +0.40"], "dipole_D": 3.95, "symmetry_number": 1}, "N2O": {"spin": "singlet", "reacting_bonds": ["N–O 1.18 Å, order 1.74"], "charges_e": ["N +0.22"], "dipole_D": 0.16, "symmetry_number": 1}, "NbOCp(CO)3": {"spin": "singlet", "reacting_bonds": ["Nb–O 1.74 Å, order 1.98"], "charges_e": ["Nb +0.49"], "dipole_D": 3.62, "symmetry_number": 1}, "N2": {"spin": "singlet", "dipole_D": 0.0, "symmetry_number": 2}}, "reaction_enthalpy_at_298_K_kJ_mol": {"ωB97M-V": -381.3, "PW6B95-D3(BJ)": -336.8, "PBE0-D3(BJ)": -305.4, "r²SCAN-D4": -311.0, "range": "75.9 kJ/mol, 23% of their mean size", "signs": "agree"}, "of_which_zero_point_kJ_mol": -9.5, "reaction_entropy_at_298_K_J_mol_K": 7.7, "ωB97M-V_reaction_free_energy_at_1_bar_kJ_mol": {"100 °C": -384.1, "200 °C": -384.9, "300 °C": -385.9, "400 °C": -387.0}, "paths": [{"whole_spin": "singlet", "tries": 720, "path": "The lowest found. A lower one may exist.", "stages": [{"saddle_between": "the reactants' complex and the products' complex, by descents on the potential, whose saddle is like this one", "imaginary_mode_cm-1": "478i", "enthalpy_over_the_free_reactants_at_298_K_kJ_mol": {"ωB97M-V": -48.0, "PW6B95-D3(BJ)": -16.5, "PBE0-D3(BJ)": 0.5, "r²SCAN-D4": -19.1, "range": "48.5 kJ/mol, 231% of their mean size", "signs": "too near zero to tell"}, "of_which_zero_point_kJ_mol": -5.7, "entropy_at_298_K_J_mol_K": -148.7, "parting": ["N–O 1.67 Å, order 0.61"], "forming": ["Nb–O 2.00 Å, order 1.08"], "other_bonds_between_the_two": ["Nb–N 2.23 Å, order 0.63", "Nb–N 2.56 Å, order 0.18"], "charge_on_the_first_reactants_atoms_e": 0.66, "structure_Å": "Nb 0.00 0.00 0.00; C -0.29 0.41 2.40; H -1.31 0.52 2.79; C 0.41 -0.80 2.24; H 0.07 -1.78 2.58; C 1.66 -0.52 1.60; H 2.45 -1.24 1.42; C 1.72 0.89 1.38; H 2.58 1.45 1.00; C 0.50 1.45 1.88; H 0.24 2.51 1.88; C -0.03 2.13 -0.71; O 0.08 3.18 -1.11; C -0.47 -2.15 0.02; O -0.81 -3.23 -0.04; C 1.76 -0.31 -1.14; O 2.70 -0.47 -1.78; N -0.68 -0.13 -2.12; N -1.77 0.18 -1.84; O -1.99 -0.07 -0.19"}], "lowest_complexes_found": [{"what": "the reactants' complex", "enthalpy_over_the_free_reactants_at_298_K_kJ_mol": {"ωB97M-V": -69.7, "PW6B95-D3(BJ)": -35.5, "PBE0-D3(BJ)": -27.9, "r²SCAN-D4": -34.5, "range": "41.8 kJ/mol, 100% of their mean size", "signs": "agree"}, "entropy_at_298_K_J_mol_K": -159.2, "parting": ["N–O 1.36 Å, order 1.02"], "forming": ["Nb–O 2.14 Å, order 0.71"], "other_bonds_between_the_two": ["Nb–N 2.17 Å, order 0.86"], "charge_on_the_first_reactants_atoms_e": 0.68}]}], "rates": {"°C": [100, 200, 300, 400], "log10_rate_constant_cm3_per_molecule_and_s": {"ωB97M-V": [-9.4, -9.5, -9.7, -10.0], "PW6B95-D3(BJ)": [-11.9, -12.2, -12.3, -12.4], "PBE0-D3(BJ)": [-14.3, -14.1, -13.9, -13.8], "r²SCAN-D4": [-11.5, -11.9, -12.1, -12.2], "range": [4.9, 4.6, 4.2, 3.8]}, "ωB97M-V_log10_chance_per_collision": [0.0, -0.1, -0.4, -0.7], "ωB97M-V_limited_at_300_°C_by": "a saddle", "ωB97M-V_tunnelling_factor_at_the_highest_saddle": [1.0, 1.0, 1.0, 1.0]}, "doubts": ["N2O's saddles are easily missed. In 49 such reactions of carbonyls, half as many tries again raised three rates (6%) by two to six powers of ten, so a far faster path may exist.", "Some of these results are doubtful; see the notes after them."], "notes_on_the_results": {"doubts": ["Its highest saddle lies below the free reactants in electronic energy, where transition-state theory overstates the rate. No barrier was sought on the way into the complex before it."]}, "run_times": ["search over shapes, conformers and spins, with the learned potential OrbMol-v2, 4 runs (2 to 18 atoms): 12 to 246 s each on 4 vCPUs (AMD EPYC, Intel Xeon).", "ωB97X-D3(BJ) relaxations and vibrations, and single points in four functionals, in PySCF, 2 runs (17 to 18 atoms): 4,325 to 7,930 s each on 16 vCPUs (AMD EPYC).", "ωB97X-D3(BJ) relaxations and vibrations, and single points in four functionals, in PySCF, 2 runs (2 to 3 atoms): 9 to 39 s each on 4 vCPUs (AMD EPYC).", "search for a reaction's path, with the learned potential OrbMol-v2, 3 runs (20 atoms): 1,467 to 2,065 s each on 16 vCPUs (AMD EPYC).", "ωB97X-D3(BJ) saddle search and vibrations, and single points in four functionals, in PySCF (20 atoms): 3,321 s on 16 vCPUs (AMD EPYC).", "ωB97X-D3(BJ) relaxation of a complex, its vibrations, and single points in four functionals, in PySCF (20 atoms): 4,080 s on 16 vCPUs (AMD EPYC)."]}